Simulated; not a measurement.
{"material": "Pa-3 CuS₂(100) on Fdd2 Ag₂O₃(010)", "family": "metals on semiconductors and insulators", "design": {"substrate": "Ag2O3", "film": "CuS2", "fit": 1}, "method": "One abrupt interface between two stoichiometric slabs in vacuum, at 0 K, with the film strained to the substrate. Indices are on the axes of each space group's standard setting. Each crystal was relaxed beforehand in r²SCAN+rVV10 in VASP. The learned potential PET-MAD ranked its faces and endings, and with D3 chose the arrangement, and but for magnetic metals and some other magnets set the film's thinning and inner displacements and each slab's far face, which DFT holds as they are. r²SCAN+rVV10 in our DFT code (PAW, 480 eV, dipole correction) relaxed up to 6 Å on each side of the interface, and the same atoms of each slab alone, for up to three pairs of endings. The values are those of the pair with the highest work of separation less the cost of its two cuts, which is the potential's less what the bare slabs gain in DFT. Band edges are those of the unstrained bulk crystals in HSE06, plus any spin–orbit shift from r²SCAN in VASP, lined up by the atoms' potentials in each slab's middle, and followed to the interface along any field there.", "check_against_measurements": {"summary": "The barriers were compared with published measurements on 249 pairs, whatever face was measured and with a pair's two barriers related by its measured gap, and were 0.45 eV off for electrons and 0.53 for holes (root mean square), with the largest misses on wide gaps. Their differences between two substrates under one metal beat predicting none, though for electrons only narrowly without the gaps of over 5 eV, but those between two metals on one substrate didn't: they were 0.44 eV off against 0.38, though 70% of those measured at 0.2 eV or more had the right sign. The works were compared with those of 62 pairs, mostly from liquid drops on ceramics or glass and then raised by 28% (the median by which the solid metals' calculated surface energies exceed their liquids' measured surface tensions), and were 0.76 J/m² too high on average, most of all on nitrides, SiC and diamond, and their differences were worse than predicting none (1.04 against 0.54 J/m²). The dipole is unchecked. Where two metals' barriers were calculated to differ by 0.65 eV or more, the measured difference was typically a third of that, so a ranking of metals is the calculation's, and may not hold in real contacts. The 25 electron barriers that were calculated at 0.6 eV or less, with 1.5 eV or more for holes, were 0.5 eV too low on average. About a fifth of the library was added after this comparison: most of its magnets, ordered alloys and semimetals, every crystal of over 24 atoms, and those with Pr, Nd or a noble gas. Eleven electron barriers with those metals, seven of them Cr's, were then 0.77 eV off, or 0.43 without Cr on BN, which was 2.2 eV too low. Three more were stopped unfinished.", "properties": {"electron barrier": {"bar": "missed, with an error in a change of substrate of 0.63 eV, against a bar of 0.40 and 1.31 for predicting no change", "least_change_taken_as_resolved": "0.65 eV"}, "hole barrier": {"bar": "missed, with an error in a change of substrate of 0.80 eV, against a bar of 0.40 and 1.71 for predicting no change", "least_change_taken_as_resolved": "0.8 eV"}}, "failed": {"a barrier's change between two metals on one substrate": "an error of 0.44 eV, against a bar of 0.40 and 0.38 for predicting no change", "work of separation": "an error in a change of 1.04 J/m², against a bar of 0.45 and 0.54 for predicting no change"}}, "known_limit": "Against measurements of liquid metals on crystals with a gap, this method's works of separation did worse than predicting no change. They are those of ideal, clean faces, and can be many times the measured ones, above all on diamond, SiC and nitrides. Our DFT code often warns that a k-mesh, which is shifted off Γ, lacks the crystal's symmetry. For 107 bulk crystals with that warning, the HSE06 gaps were within 0.1 eV of VASP's. Its effect on the slabs is untested.", "warnings": ["Nothing tests how far the two crystals would react in time, or whether this interface could be grown. Other faces, endings or oxygen contents can give very different values."], "caution": "Some of these results are doubtful; see the notes after them.", "substrate": {"formula": "Ag2O3", "space_group": "Fdd2", "lattice_lengths_A": [10.478, 12.9, 3.621], "face": "(010)", "cells_in_the_ending": 1, "outer_planes_before_relaxing": "O, Ag at 0.5 Å, O at 1.1 Å, Ag at 1.7 Å", "on_the_relaxed_bare_face": "each element's outermost atom lies at a depth of 0.0 Å for O and 0.5 Å for Ag", "hse06_gap_eV": 1.7, "r2scan_rvv10_gap_without_spin_orbit_coupling_eV": 0.71, "spin_orbit_coupling_included": true, "bare_ionisation_energy_eV": 7.63, "bare_electron_affinity_eV": 5.93}, "film": {"formula": "CuS2", "space_group": "Pa-3", "lattice_lengths_A": [5.761, 5.761, 5.761], "face": "(100)", "cells_in_the_ending": 1, "outer_planes_before_relaxing": "S₂, Cu₂ at 0.6 Å, S₂ at 1.2 Å, S₂ at 2.9 Å", "on_the_relaxed_bare_face": "each element's outermost atom lies at a depth of 0.0 Å for S and 0.8 Å for Cu", "note": "The lattice lengths are the unstrained crystal's, and the bare levels the strained film's.", "bare_work_function_eV": 5.22}, "fit": "3 cells of CuS₂(100) on 5 of Ag₂O₃(010), with [010] along [101], in 94.8 Å² and 247 atoms; the film is strained by −0.6% and −4.1% in the plane and +3.8% along its normal", "values": {"electron_barrier_eV": 0.32, "hole_barrier_eV": 1.38, "work_of_separation_J_per_m2": 2.18, "shortest_distance_across_A": 1.48, "interface_dipole_eV": -1.04}, "standard_errors": {}, "definitions": {"electron_barrier_eV": "The substrate's conduction edge less the Fermi level.", "hole_barrier_eV": "The Fermi level less the substrate's valence edge.", "work_of_separation_J_per_m2": "The energy to part the interface into two relaxed slabs, with the film still strained.", "shortest_distance_across_A": "The shortest distance between an atom of the substrate and one of the film.", "interface_dipole_eV": "How far joining raises the film's levels against the substrate's, from where a common vacuum level puts them."}, "search": ["the learned potential PET-MAD, with D3's dispersion, relaxed 32 placings, and has a work of separation of 2.43 J/m² for this one", "Ag₂O₃ ends, before relaxing and in one cell of its face, in O, Ag at 0.5 Å, O at 1.1 Å, Ag at 1.7 Å", "CuS₂ ends, before relaxing and in one cell of its face, in S₂, Cu₂ at 0.6 Å, S₂ at 1.2 Å, S₂ at 2.9 Å"], "other_endings": [], "bonding": "shortest distance across 1.48 Å (S–O, the film's atom first); contacts within 1.17 times their covalent radii and 0.7 Å of both atoms' shortest: S–O 5.3 per nm² at 1.48–1.52 Å, Cu–O 2.1 per nm² at 1.90–2.03 Å, S–Ag 2.1 per nm² at 2.36–2.44 Å", "structure": {"cell_A": [[1.81, 5.239, 0.0], [-16.294, 5.239, 0.0], [0.0, 0.0, 48.0]], "symbols": "O Ag O Ag O O Ag O Ag O O Ag O Ag O O Ag O Ag O O Ag O Ag O O Ag O Ag O O Ag O Ag O O Ag O Ag O O Ag O Ag O O Ag O Ag O O Ag O Ag O O Ag O Ag O O Ag O Ag O O Ag O Ag O O Ag O Ag O O Ag O Ag O O Ag O Ag O O Ag O Ag O O Ag O Ag O O Ag O Ag O O Ag O Ag O O Ag O Ag O O Ag O Ag O O Ag O Ag O O Ag O Ag O O Ag O Ag O O Ag O Ag O O Ag O Ag O O Ag O Ag O O Ag O Ag O O Ag O Ag O O Ag O Ag O O Ag O Ag O O Ag O Ag O O Ag O Ag O S S Cu Cu S S S S Cu Cu S S S S Cu Cu S S S S Cu Cu S S S S Cu Cu S S S S Cu Cu S S S S Cu Cu S S S S Cu Cu S S S S Cu Cu S S S S Cu Cu S S S S Cu Cu S S S S Cu Cu S S", "substrate_atoms": 175, "positions_from_the_learned_potential_A": [[-10.06, 7.87, 7.22], [-11.44, 9.18, 7.69], [-11.07, 5.26, 7.97], [-9.88, 6.67, 8.78], [-12.1, 8.02, 9.37], [-9.47, 5.41, 10.38], [-12.67, 9.23, 10.86], [-10.32, 7.86, 11.49], [-12.69, 6.46, 12.07], [-14.9, 5.06, 12.53], [-12.18, 7.68, 13.63], [-13.57, 9.09, 14.09], [-9.4, 5.24, 14.69], [-11.76, 6.62, 15.29], [-10.37, 8.04, 15.75], [-11.28, 5.42, 16.85], [-10.86, 9.24, 17.31], [-12.11, 7.86, 17.92], [-10.86, 6.47, 18.52], [-13.09, 5.06, 18.98], [-10.37, 7.68, 20.08], [-11.76, 9.09, 20.54], [-11.21, 5.24, 21.14], [-9.95, 6.62, 21.74], [-12.18, 8.04, 22.2], [-9.47, 5.42, 23.3], [-12.72, 9.26, 23.76], [-10.33, 7.9, 24.43], [-12.7, 6.51, 24.94], [-14.92, 4.99, 25.51], [-12.36, 7.52, 26.64], [-13.7, 9.03, 27.09], [-9.89, 4.63, 29.1], [-10.87, 6.12, 27.65], [-10.64, 7.94, 29.26], [-6.44, 7.87, 7.22], [-9.63, 3.94, 7.69], [-7.45, 5.26, 7.97], [-6.26, 6.67, 8.78], [-8.48, 8.02, 9.37], [-5.85, 5.41, 10.38], [-10.86, 3.99, 10.86], [-6.69, 7.86, 11.49], [-9.07, 6.46, 12.07], [-11.28, 5.06, 12.53], [-8.56, 7.68, 13.63], [-11.76, 3.86, 14.09], [-5.77, 5.24, 14.69], [-8.14, 6.62, 15.29], [-8.56, 2.8, 15.75], [-7.66, 5.42, 16.85], [-9.05, 4.0, 17.31], [-8.49, 7.86, 17.92], [-7.24, 6.47, 18.52], [-9.47, 5.06, 18.98], [-6.75, 7.68, 20.08], [-9.95, 3.86, 20.54], [-7.58, 5.24, 21.14], [-6.33, 6.62, 21.74], [-8.56, 8.04, 22.2], [-5.84, 5.42, 23.3], [-10.88, 4.04, 23.75], [-6.72, 7.85, 24.46], [-9.07, 6.47, 24.98], [-11.27, 5.13, 25.48], [-8.83, 7.26, 26.84], [-10.79, 8.96, 26.41], [-5.97, 4.55, 27.93], [-7.39, 5.92, 27.54], [-6.39, 7.3, 29.11], [-4.63, 2.63, 7.22], [-6.01, 3.94, 7.69], [-3.83, 5.26, 7.97], [-4.45, 1.44, 8.78], [-6.67, 2.78, 9.37], [-2.23, 5.41, 10.38], [-7.24, 3.99, 10.86], [-4.88, 2.62, 11.49], [-5.45, 6.46, 12.07], [-7.66, 5.06, 12.53], [-6.75, 2.44, 13.63], [-8.14, 3.86, 14.09], [-2.15, 5.24, 14.69], [-4.52, 6.62, 15.29], [-4.94, 2.8, 15.75], [-4.03, 5.42, 16.85], [-5.43, 4.0, 17.31], [-6.68, 2.62, 17.92], [-3.62, 6.47, 18.52], [-5.84, 5.06, 18.98], [-4.94, 2.44, 20.08], [-6.33, 3.86, 20.54], [-3.96, 5.24, 21.14], [-2.71, 6.62, 21.74], [-6.75, 2.8, 22.2], [-2.22, 5.42, 23.3], [-7.31, 4.03, 23.77], [-4.87, 2.59, 24.56], [-5.42, 6.44, 24.98], [-7.77, 5.02, 25.52], [-4.99, 7.37, 26.7], [-9.09, 3.56, 26.62], [-2.09, 5.12, 27.81], [-4.09, 5.64, 28.0], [-4.51, 2.64, 29.21], [-13.68, 7.87, 7.22], [1.23, 3.94, 7.69], [-14.69, 5.26, 7.97], [-13.5, 6.67, 8.78], [0.57, 2.78, 9.37], [-13.09, 5.41, 10.38], [-0.0, 3.99, 10.86], [-13.94, 7.86, 11.49], [-0.02, 1.22, 12.07], [-0.41, 5.06, 12.53], [0.49, 2.44, 13.63], [-0.9, 3.86, 14.09], [-13.02, 5.24, 14.69], [-15.38, 6.62, 15.29], [-13.99, 8.04, 15.75], [-14.9, 5.42, 16.85], [-14.48, 9.24, 17.31], [0.56, 2.62, 17.92], [-14.48, 6.47, 18.52], [1.4, 5.06, 18.98], [-13.99, 7.68, 20.08], [0.91, 3.86, 20.54], [-14.83, 5.24, 21.14], [-13.57, 6.62, 21.74], [0.49, 2.8, 22.2], [-13.09, 5.42, 23.3], [0.01, 3.98, 23.78], [-13.99, 7.87, 24.35], [0.0, 1.2, 25.0], [-0.39, 4.95, 25.5], [0.52, 2.36, 26.56], [-0.93, 3.7, 27.09], [-13.12, 4.91, 28.48], [-15.36, 6.65, 28.34], [-13.97, 8.03, 28.79], [-1.01, 2.63, 7.22], [-2.39, 3.94, 7.69], [-0.21, 5.26, 7.97], [-0.82, 1.44, 8.78], [-3.05, 2.78, 9.37], [-0.42, 0.18, 10.38], [-3.62, 3.99, 10.86], [-1.26, 2.62, 11.49], [-3.64, 1.22, 12.07], [-4.03, 5.06, 12.53], [-3.13, 2.44, 13.63], [-4.52, 3.86, 14.09], [1.47, 5.24, 14.69], [-2.71, 1.38, 15.29], [-1.32, 2.8, 15.75], [-0.41, 5.42, 16.85], [-1.81, 4.0, 17.31], [-3.06, 2.62, 17.92], [-1.81, 1.24, 18.52], [-2.22, 5.06, 18.98], [-1.32, 2.44, 20.08], [-2.71, 3.86, 20.54], [-0.34, 5.24, 21.14], [-0.9, 1.38, 21.74], [-3.13, 2.8, 22.2], [-0.41, 0.18, 23.3], [-3.61, 4.0, 23.79], [-1.24, 2.59, 24.37], [-3.53, 1.15, 25.04], [-4.14, 4.96, 25.52], [-2.98, 2.24, 26.6], [-5.44, 3.52, 26.29], [1.46, 5.22, 27.89], [-2.54, 1.22, 28.25], [-1.27, 2.66, 28.82], [-14.58, 8.83, 40.78], [-12.38, 6.45, 40.76], [-14.64, 6.64, 39.97], [-11.08, 8.23, 39.97], [-13.02, 9.56, 39.68], [-0.73, 1.45, 39.66], [0.23, 4.06, 37.73], [-13.88, 6.92, 37.73], [-11.92, 5.66, 37.2], [-13.72, 9.19, 37.21], [-11.39, 9.04, 36.59], [-15.39, 6.19, 36.59], [-14.49, 8.82, 34.72], [-12.33, 6.42, 34.84], [-14.66, 6.54, 34.2], [-11.01, 8.32, 34.28], [-12.98, 9.54, 33.59], [-0.67, 1.45, 33.55], [0.24, 4.05, 31.35], [-13.81, 6.84, 31.57], [-11.78, 5.85, 31.51], [-13.88, 8.97, 30.43], [-11.29, 9.22, 29.64], [-15.38, 5.96, 30.59], [-3.72, 5.33, 40.78], [-1.52, 2.96, 40.76], [-3.78, 3.15, 39.97], [-0.21, 4.74, 39.97], [-2.16, 6.07, 39.68], [-6.16, 3.2, 39.66], [-5.2, 5.8, 37.73], [-3.01, 3.43, 37.73], [-1.06, 2.17, 37.2], [-2.85, 5.7, 37.21], [-0.53, 5.54, 36.59], [-4.53, 2.7, 36.59], [-3.62, 5.31, 34.77], [-1.41, 2.93, 34.72], [-3.76, 3.08, 34.13], [-0.13, 4.84, 34.25], [-2.1, 6.04, 33.64], [-6.14, 3.19, 33.6], [-5.29, 5.8, 31.42], [-3.09, 3.47, 31.7], [-1.14, 2.36, 30.79], [-2.87, 5.72, 31.42], [-0.67, 5.69, 30.56], [-4.76, 2.67, 30.68], [-9.15, 7.08, 40.78], [-6.95, 4.71, 40.76], [-9.21, 4.89, 39.97], [-5.64, 6.48, 39.97], [-7.59, 7.81, 39.68], [-11.59, 4.94, 39.66], [-10.63, 7.55, 37.73], [-8.44, 5.18, 37.73], [-6.49, 3.91, 37.2], [-8.29, 7.44, 37.21], [-5.96, 7.29, 36.59], [-9.96, 4.45, 36.59], [-9.0, 7.06, 34.89], [-6.86, 4.69, 34.75], [-9.21, 4.84, 34.26], [-5.57, 6.57, 34.3], [-7.52, 7.8, 33.72], [-11.53, 4.96, 33.71], [-10.63, 7.71, 32.11], [-8.53, 5.23, 31.67], [-6.65, 3.97, 31.32], [-8.45, 7.52, 31.54], [-6.27, 7.43, 30.61], [-10.19, 4.51, 30.59]], "relaxed_positions_A": [[-10.06, 7.87, 7.22], [-11.44, 9.18, 7.69], [-11.07, 5.26, 7.97], [-9.88, 6.67, 8.78], [-12.1, 8.02, 9.37], [-9.47, 5.41, 10.38], [-12.67, 9.23, 10.86], [-10.32, 7.86, 11.49], [-12.69, 6.46, 12.07], [-14.9, 5.06, 12.53], [-12.18, 7.68, 13.63], [-13.57, 9.09, 14.09], [-9.4, 5.24, 14.69], [-11.76, 6.62, 15.29], [-10.37, 8.04, 15.75], [-11.28, 5.42, 16.85], [-10.86, 9.24, 17.31], [-12.11, 7.86, 17.92], [-10.86, 6.47, 18.52], [-13.09, 5.06, 18.98], [-10.37, 7.68, 20.08], [-11.76, 9.09, 20.54], [-11.21, 5.24, 21.14], [-9.95, 6.62, 21.74], [-12.18, 8.04, 22.2], [-9.47, 5.42, 23.3], [-12.71, 9.26, 23.75], [-10.3, 7.92, 24.49], [-12.7, 6.52, 24.93], [-14.93, 5.02, 25.49], [-12.36, 7.54, 26.62], [-13.69, 9.05, 27.07], [-9.87, 4.62, 29.06], [-10.85, 6.19, 27.71], [-10.57, 8.02, 29.28], [-6.44, 7.87, 7.22], [-9.63, 3.94, 7.69], [-7.45, 5.26, 7.97], [-6.26, 6.67, 8.78], [-8.48, 8.02, 9.37], [-5.85, 5.41, 10.38], [-10.86, 3.99, 10.86], [-6.69, 7.86, 11.49], [-9.07, 6.46, 12.07], [-11.28, 5.06, 12.53], [-8.56, 7.68, 13.63], [-11.76, 3.86, 14.09], [-5.77, 5.24, 14.69], [-8.14, 6.62, 15.29], [-8.56, 2.8, 15.75], [-7.66, 5.42, 16.85], [-9.05, 4.0, 17.31], [-8.49, 7.86, 17.92], [-7.24, 6.47, 18.52], [-9.47, 5.06, 18.98], [-6.75, 7.68, 20.08], [-9.95, 3.86, 20.54], [-7.58, 5.24, 21.14], [-6.33, 6.62, 21.74], [-8.56, 8.04, 22.2], [-5.84, 5.42, 23.3], [-10.85, 4.05, 23.77], [-6.69, 7.84, 24.49], [-9.07, 6.45, 24.99], [-11.3, 5.12, 25.49], [-8.83, 7.21, 26.85], [-10.8, 8.95, 26.38], [-5.95, 4.49, 27.94], [-7.39, 5.86, 27.58], [-6.32, 7.29, 29.08], [-4.63, 2.63, 7.22], [-6.01, 3.94, 7.69], [-3.83, 5.26, 7.97], [-4.45, 1.44, 8.78], [-6.67, 2.78, 9.37], [-2.23, 5.41, 10.38], [-7.24, 3.99, 10.86], [-4.88, 2.62, 11.49], [-5.45, 6.46, 12.07], [-7.66, 5.06, 12.53], [-6.75, 2.44, 13.63], [-8.14, 3.86, 14.09], [-2.15, 5.24, 14.69], [-4.52, 6.62, 15.29], [-4.94, 2.8, 15.75], [-4.03, 5.42, 16.85], [-5.43, 4.0, 17.31], [-6.68, 2.62, 17.92], [-3.62, 6.47, 18.52], [-5.84, 5.06, 18.98], [-4.94, 2.44, 20.08], [-6.33, 3.86, 20.54], [-3.96, 5.24, 21.14], [-2.71, 6.62, 21.74], [-6.75, 2.8, 22.2], [-2.22, 5.42, 23.3], [-7.28, 4.02, 23.77], [-4.85, 2.57, 24.54], [-5.41, 6.42, 24.98], [-7.8, 4.99, 25.52], [-4.97, 7.32, 26.72], [-9.08, 3.51, 26.66], [-2.08, 5.13, 27.76], [-4.09, 5.55, 28.05], [-4.45, 2.7, 29.18], [-13.68, 7.87, 7.22], [1.23, 3.94, 7.69], [-14.69, 5.26, 7.97], [-13.5, 6.67, 8.78], [0.57, 2.78, 9.37], [-13.09, 5.41, 10.38], [-0.0, 3.99, 10.86], [-13.94, 7.86, 11.49], [-0.02, 1.22, 12.07], [-0.41, 5.06, 12.53], [0.49, 2.44, 13.63], [-0.9, 3.86, 14.09], [-13.02, 5.24, 14.69], [-15.38, 6.62, 15.29], [-13.99, 8.04, 15.75], [-14.9, 5.42, 16.85], [-14.48, 9.24, 17.31], [0.56, 2.62, 17.92], [-14.48, 6.47, 18.52], [1.4, 5.06, 18.98], [-13.99, 7.68, 20.08], [0.91, 3.86, 20.54], [-14.83, 5.24, 21.14], [-13.57, 6.62, 21.74], [0.49, 2.8, 22.2], [-13.09, 5.42, 23.3], [0.02, 3.98, 23.78], [-13.97, 7.88, 24.33], [0.01, 1.21, 24.98], [-0.39, 4.95, 25.49], [0.53, 2.37, 26.53], [-0.9, 3.7, 27.09], [-12.98, 4.94, 28.37], [-15.33, 6.66, 28.31], [-13.95, 8.04, 28.77], [-1.01, 2.63, 7.22], [-2.39, 3.94, 7.69], [-0.21, 5.26, 7.97], [-0.82, 1.44, 8.78], [-3.05, 2.78, 9.37], [-0.42, 0.18, 10.38], [-3.62, 3.99, 10.86], [-1.26, 2.62, 11.49], [-3.64, 1.22, 12.07], [-4.03, 5.06, 12.53], [-3.13, 2.44, 13.63], [-4.52, 3.86, 14.09], [1.47, 5.24, 14.69], [-2.71, 1.38, 15.29], [-1.32, 2.8, 15.75], [-0.41, 5.42, 16.85], [-1.81, 4.0, 17.31], [-3.06, 2.62, 17.92], [-1.81, 1.24, 18.52], [-2.22, 5.06, 18.98], [-1.32, 2.44, 20.08], [-2.71, 3.86, 20.54], [-0.34, 5.24, 21.14], [-0.9, 1.38, 21.74], [-3.13, 2.8, 22.2], [-0.41, 0.18, 23.3], [-3.59, 3.99, 23.8], [-1.24, 2.6, 24.37], [-3.53, 1.14, 25.04], [-4.13, 4.95, 25.53], [-3.01, 2.24, 26.59], [-5.44, 3.48, 26.29], [1.46, 5.23, 27.84], [-2.53, 1.21, 28.24], [-1.23, 2.63, 28.82], [-14.58, 8.81, 40.77], [-12.38, 6.44, 40.75], [-14.64, 6.62, 39.96], [-11.07, 8.21, 39.96], [-13.02, 9.54, 39.67], [-0.73, 1.44, 39.65], [0.23, 4.04, 37.72], [-13.87, 6.91, 37.72], [-11.92, 5.64, 37.19], [-13.72, 9.17, 37.2], [-11.39, 9.02, 36.58], [-15.39, 6.18, 36.58], [-14.48, 8.82, 34.71], [-12.33, 6.4, 34.84], [-14.66, 6.53, 34.19], [-11.02, 8.3, 34.28], [-12.98, 9.54, 33.56], [-0.67, 1.44, 33.51], [0.25, 4.02, 31.35], [-13.78, 6.83, 31.53], [-11.78, 5.78, 31.42], [-13.84, 8.97, 30.43], [-11.23, 9.3, 29.59], [-15.37, 5.96, 30.56], [-3.72, 5.32, 40.77], [-1.52, 2.94, 40.75], [-3.78, 3.13, 39.96], [-0.21, 4.72, 39.96], [-2.16, 6.05, 39.67], [-6.16, 3.18, 39.65], [-5.2, 5.79, 37.72], [-3.01, 3.41, 37.72], [-1.06, 2.15, 37.19], [-2.85, 5.68, 37.2], [-0.53, 5.53, 36.58], [-4.52, 2.68, 36.58], [-3.61, 5.29, 34.75], [-1.4, 2.91, 34.68], [-3.76, 3.07, 34.06], [-0.12, 4.82, 34.21], [-2.1, 6.03, 33.6], [-6.15, 3.16, 33.56], [-5.24, 5.77, 31.35], [-3.06, 3.46, 31.68], [-1.11, 2.3, 30.82], [-2.88, 5.71, 31.32], [-0.65, 5.65, 30.54], [-4.7, 2.66, 30.64], [-9.15, 7.06, 40.77], [-6.95, 4.69, 40.75], [-9.21, 4.88, 39.96], [-5.64, 6.47, 39.96], [-7.59, 7.8, 39.67], [-11.59, 4.93, 39.65], [-10.63, 7.53, 37.72], [-8.44, 5.16, 37.72], [-6.49, 3.9, 37.19], [-8.28, 7.43, 37.2], [-5.96, 7.27, 36.58], [-9.96, 4.43, 36.58], [-9.01, 7.06, 34.87], [-6.86, 4.67, 34.71], [-9.2, 4.83, 34.26], [-5.56, 6.55, 34.29], [-7.52, 7.82, 33.7], [-11.54, 4.95, 33.67], [-10.64, 7.7, 32.1], [-8.48, 5.25, 31.59], [-6.61, 3.93, 31.25], [-8.42, 7.53, 31.49], [-6.2, 7.43, 30.57], [-10.13, 4.49, 30.55]], "largest_force_eV_per_A": 0.031}, "notes_on_the_results": {"warnings": ["The slab of Ag₂O₃ carries a field, by which its levels are put 0.18 eV lower at the interface than in its middle. The values are less sure for that.", "The joined cell has rearranged, moving an atom of O in Ag₂O₃ by 1.7 Å, and another search could end elsewhere.", "The crystals have begun to react or mix, and the values include that. These atoms have lost at least half of their shortest bonds to their own crystal, and are bonded to the other: 5 O of Ag₂O₃ (from Ag to S) and 1 S of CuS₂ (from S to O)."]}, "run_times": ["structure search with the learned potential PET-MAD and D3 (247 atoms): 780 s on 16 vCPUs (AMD EPYC).", "r²SCAN+rVV10 potentials and edges of a bulk crystal in our DFT code (10 atoms): 10 s on 16 vCPUs (Intel Xeon).", "HSE06 band edges of a bulk crystal in our DFT code (10 atoms): 29 s on 16 vCPUs (Intel Xeon).", "r²SCAN+rVV10 relaxation of a slab in our DFT code, 3 runs (72 to 247 atoms): 65 to 1,199 s each on 16 vCPUs (AMD EPYC).", "r²SCAN+rVV10 single point of a slab in our DFT code (247 atoms): 324 s on 60 vCPUs (Intel Xeon).", "r²SCAN+rVV10 single point of a slab in our DFT code, 2 runs (72 to 175 atoms): 101 to 557 s each on 16 vCPUs (Intel Xeon)."]}